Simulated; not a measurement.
{"formula": "Ac6CdGe2S14", "space_group": "P3", "property": "Bader charges", "method": {"name": "r²SCAN+rVV10, with Bader's analysis of the density", "program": "our DFT code", "known_error": "In our tests on over 100 crystals, our DFT code's and VASP's mean charges of an element differed by 0.01 e in the median, and by about 0.3 e at most, in perchlorates, where our DFT code's match a calculation with all the electrons."}, "notes": ["Sites are numbered by element in the order of the structure's list, and are given only where an element's atoms differ by 0.05 e or more.", "A Bader charge is not an oxidation state: in a salt it's usually smaller, and in an alloy it also counts how the atoms share the space.", "Our own script averages the atoms' charges, and gives any maximum of the density on a bond between two like atoms of a non-metal or metalloid to those atoms.", "The values leave out spin–orbit coupling.", "The remaining notes are on the crystal's structure and ground state.", "The gap in r²SCAN+rVV10 is typically 20 to 30% too narrow, by our tests."], "structure": {"cell": {"a": 10.712, "c": 5.915}, "sites": [["Cd", "1a", 0, 0, 0.0029], ["Ac", "3d", 0.1216, 0.3574, 0.2514], ["Ac", "3d", 0.3579, 0.2348, 0.7429], ["Ge", "1b", "1/3", "2/3", 0.6703], ["Ge", "1c", "2/3", "1/3", 0.1602], ["S", "1b", "1/3", "2/3", 0.039], ["S", "1c", "2/3", "1/3", 0.53], ["S", "3d", 0.0853, 0.2494, 0.7656], ["S", "3d", 0.1148, 0.5914, 0.5257], ["S", "3d", 0.2488, 0.1658, 0.2472], ["S", "3d", 0.5238, 0.1141, 0.0188]], "relaxed_in": "r²SCAN+rVV10", "starting_structure": "a guess, made by putting other elements into another crystal's structure, and relaxing or resizing it with learned potentials"}, "values": {"mean_charges_e": {"Cd": 0.91, "Ac": 2.1, "Ge": 1.44, "S": -1.17}, "charges_of_unlike_sites_e": {"S1": -1.08, "S2": -1.1, "S3": -1.29, "S4": -1.08, "S5": -1.3, "S6": -1.08}, "mean_basin_volumes_Å3": {"Cd": 16.7, "Ac": 24.0, "Ge": 12.2, "S": 28.8}}, "ground_state": {"method": "r²SCAN+rVV10", "program": "our DFT code", "energy_above_hull_meV_per_atom": 0, "magnetic_order": "none"}, "run_times": {"this_property": ["Our DFT code, r²SCAN+rVV10 single point with Bader charges (23 atoms, 60 k-points): 22 s on 16 vCPUs (AMD EPYC)."]}}